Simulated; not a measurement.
{"material": "I4mm Pb₂ZrTiO₆(110) [perovskite (100)] on F-43m InP(100)", "family": "junctions of semiconductors and insulators", "design": {"substrate": "InP", "film": "Pb2ZrTiO6", "fit": 1}, "method": "One abrupt interface between two stoichiometric slabs in vacuum, at 0 K, with the film strained to the substrate. Indices are on the axes of each space group's standard setting. Each crystal was relaxed beforehand in r²SCAN+rVV10 in VASP. The learned potential PET-MAD ranked its faces and endings, and with D3 chose the arrangement, and but for magnetic metals and some other magnets set the film's thinning and inner displacements and each slab's far face, which DFT holds as they are. r²SCAN+rVV10 in our DFT code (PAW, 480 eV, dipole correction) relaxed up to 6 Å on each side of the interface, and the same atoms of each slab alone, for up to three pairs of endings. The values are those of the pair with the highest work of separation less the cost of its two cuts, which is the potential's less what the bare slabs gain in DFT. Band edges are those of the unstrained bulk crystals in HSE06, plus any spin–orbit shift, lined up by the atoms' potentials in each slab's middle, and followed to the interface along any field there. The spin–orbit shifts of Pb₂ZrTiO₆ are HSE06's own, on that build. They're how far the whole zone's edges move, against the mean potential, when the coupling is turned on. The spin–orbit shifts of InP are from r²SCAN in VASP.", "check_against_measurements": {"summary": "The valence offsets were compared with published measurements on 103 pairs, whatever face was measured, and the conduction offsets on 40, many of them derived from measured gaps. They were 0.91 and 0.93 eV off (root mean square). Half of the valence offsets were within 0.38 eV, but 19 missed by over 1 eV, and the worst by 3.9 eV. Sorted afterwards, those with a face that is said to be made neutral by a partly filled plane, or with a warning of a field, did no better than predicting no change, and those with a gap of over 6 eV were about 1.2 eV off. The work and the dipole are unchecked. About a fifth of the library was added after this comparison: most of its magnets, ordered alloys and semimetals, every crystal of over 24 atoms, and those with Pr, Nd or a noble gas.", "properties": {"valence offset": {"bar": "missed, with a mean error in a change of 0.92 eV, against a bar of 0.35 and 1.76 for predicting no change", "least_change_taken_as_resolved": "0.95 eV"}, "conduction offset": {"bar": "missed, with a mean error in a change of 0.70 eV, against a bar of 0.35 and 1.42 for predicting no change", "least_change_taken_as_resolved": "0.95 eV"}}}, "known_limit": "Our DFT code often warns that a k-mesh, which is shifted off Γ, lacks the crystal's symmetry. For 107 bulk crystals with that warning, the HSE06 gaps were within 0.1 eV of VASP's. Its effect on the slabs is untested.", "warnings": ["Pb₂ZrTiO₆ is a small ordered cell, which stands for a crystal whose mixed atoms are usually disordered. Its gap and band edges may differ from a random one's by a few tenths of an eV.", "Nothing tests how far the two crystals would react in time, or whether this interface could be grown. Other faces, endings or oxygen contents can give very different values."], "caution": "Some of these results are doubtful; see the notes after them.", "substrate": {"formula": "InP", "space_group": "F-43m", "lattice_lengths_A": [5.886, 5.886, 5.886], "face": "(100)", "cells_in_the_ending": 2, "outer_planes_before_relaxing": "In, P₂ at 1.5 Å, In₂ at 2.9 Å", "on_the_relaxed_bare_face": "each element's outermost atom lies at a depth of 0.0 Å for In and 0.3 Å for P", "hse06_gap_eV": 1.38, "r2scan_rvv10_gap_without_spin_orbit_coupling_eV": 1.06, "spin_orbit_coupling_included": true, "bare_ionisation_energy_eV": 5.14, "bare_electron_affinity_eV": 3.76}, "film": {"formula": "Pb2ZrTiO6", "space_group": "I4mm", "lattice_lengths_A": [5.683, 5.683, 8.287], "face": "(110)", "cells_in_the_ending": 1, "outer_planes_before_relaxing": "ZrTiO₄, Pb₂O₂ at 2.0 Å", "on_the_relaxed_bare_face": "each element's outermost atom lies at a depth of 0.0 Å for O, 0.1 Å for Zr, 0.2 Å for Ti and 1.6 Å for Pb", "note": "The lattice lengths are the unstrained crystal's, and the bare levels the strained film's.", "hse06_gap_eV": 3.11, "r2scan_rvv10_gap_without_spin_orbit_coupling_eV": 2.58, "spin_orbit_coupling_included": true, "bare_ionisation_energy_eV": 5.82, "bare_electron_affinity_eV": 2.71}, "fit": "1 cell of Pb₂ZrTiO₆(110) on 2 of InP(100), with [1-1-1] along [001], in 34.6 Å² and 82 atoms; the film is strained by +3.6% and +0.4% in the plane and −1.2% along its normal", "values": {"valence_offset_eV": -1.03, "conduction_offset_eV": 0.7, "work_of_separation_J_per_m2": 1.21, "shortest_distance_across_A": 2.12, "interface_dipole_eV": -0.35, "alignment": "straddling (type I), with the lower conduction edge in InP and the higher valence edge in InP"}, "standard_errors": {}, "definitions": {"valence_offset_eV": "The film's valence edge less the substrate's.", "conduction_offset_eV": "The film's conduction edge less the substrate's.", "work_of_separation_J_per_m2": "The energy to part the interface into two relaxed slabs, with the film still strained.", "shortest_distance_across_A": "The shortest distance between an atom of the substrate and one of the film.", "interface_dipole_eV": "How far joining raises the film's levels against the substrate's, from where a common vacuum level puts them."}, "search": ["the learned potential PET-MAD, with D3's dispersion, relaxed 64 placings of 4 pairs of endings, and has a work of separation of 1.26 J/m² for this one", "InP(100) is made neutral by a partly filled outer plane, and ends, before relaxing and in 2 cells of its face, in In, P₂ at 1.5 Å, In₂ at 2.9 Å", "Pb₂ZrTiO₆ ends, before relaxing and in one cell of its face, in ZrTiO₄, Pb₂O₂ at 2.0 Å", "Pb₂ZrTiO₆'s indices are on its ordered cell's axes, and its (110) is the (100) face of its parent perovskite"], "other_endings": null, "bonding": "shortest distance across 2.12 Å (O–In, the film's atom first); contacts within 1.17 times their covalent radii and 0.7 Å of both atoms' shortest: O–In 2.9 per nm² at 2.12 Å, Zr–P 2.9 per nm² at 2.83 Å, Ti–P 2.9 per nm² at 2.84 Å", "structure": {"cell_A": [[4.162, 4.162, 0.0], [-4.162, 4.162, 0.0], [0.0, 0.0, 56.0]], "symbols": "In P P In In P P In In P P In In P P In In P P In In P P In In P P In In P P In O Pb Pb O Zr Ti O O O O O Pb Pb O Zr Ti O O O O O Pb Pb O Zr Ti O O O O O Pb Pb O Zr Ti O O O O O Pb Pb O Zr Ti O O O O", "substrate_atoms": 32, "positions_from_the_learned_potential_A": [[-0.0, 0.0, 7.25], [0.0, 5.95, 7.46], [0.0, 2.39, 7.46], [-2.08, 6.24, 9.01], [2.08, 6.24, 9.01], [-2.09, 4.16, 10.5], [2.09, 4.16, 10.5], [-0.0, 0.0, 11.96], [0.0, 4.16, 11.96], [-0.0, 6.24, 13.43], [0.0, 2.08, 13.43], [2.08, 2.08, 14.9], [-2.08, 2.08, 14.9], [-2.08, 4.16, 16.38], [2.08, 4.16, 16.38], [-0.0, 0.0, 17.85], [0.0, 4.16, 17.85], [-0.0, 6.24, 19.32], [0.0, 2.08, 19.32], [2.08, 2.08, 20.79], [-2.08, 2.08, 20.79], [-2.08, 4.16, 22.26], [2.08, 4.16, 22.26], [-0.0, 0.0, 23.73], [0.0, 4.16, 23.73], [0.0, 6.23, 25.19], [0.0, 2.1, 25.21], [-2.06, 6.24, 26.68], [2.07, 6.19, 26.68], [-2.37, 4.15, 28.13], [2.37, 4.15, 28.21], [0.01, 4.06, 28.7], [-2.58, 4.34, 48.75], [0.03, 6.86, 48.67], [0.47, 2.37, 48.64], [2.18, 3.92, 48.64], [-1.98, 4.26, 46.8], [2.13, 4.38, 46.81], [0.02, 4.28, 46.9], [-0.16, 8.04, 46.67], [-1.99, 2.06, 46.84], [1.69, 2.1, 46.72], [1.9, 4.09, 44.85], [0.28, 2.36, 44.8], [0.2, 6.61, 44.68], [-2.26, 4.13, 44.72], [2.13, 4.32, 42.81], [-2.0, 4.38, 42.81], [-0.04, 8.26, 42.81], [-0.15, 4.17, 42.8], [1.96, 2.07, 42.81], [1.89, 6.32, 42.8], [-2.26, 4.14, 40.89], [0.25, 6.58, 40.91], [0.25, 2.41, 40.73], [1.91, 4.13, 40.75], [-2.03, 4.32, 38.84], [2.16, 4.38, 38.84], [-0.04, 4.1, 38.84], [4.01, 4.17, 38.83], [1.96, 6.23, 38.84], [1.89, 2.16, 38.83], [1.9, 4.14, 36.92], [0.25, 2.41, 36.94], [0.25, 6.58, 36.76], [-2.25, 4.13, 36.78], [2.13, 4.31, 34.88], [-1.99, 4.4, 34.88], [-0.03, 8.28, 34.83], [-0.15, 4.17, 34.92], [2.01, 2.07, 34.91], [1.88, 6.32, 34.88], [-2.12, 4.11, 32.93], [0.26, 6.54, 32.98], [0.02, 2.53, 32.65], [1.8, 4.19, 32.84], [-2.22, 4.46, 30.93], [2.21, 4.4, 31.03], [-0.11, 4.21, 30.81], [4.03, 4.23, 31.15], [2.02, 6.2, 30.99], [1.89, 2.25, 30.96]], "relaxed_positions_A": [[-0.0, 0.0, 7.25], [0.0, 5.95, 7.46], [0.0, 2.39, 7.46], [-2.08, 6.24, 9.01], [2.08, 6.24, 9.01], [-2.09, 4.16, 10.5], [2.09, 4.16, 10.5], [0.0, 0.0, 11.96], [0.0, 4.16, 11.96], [0.0, 6.24, 13.43], [0.0, 2.08, 13.43], [2.08, 2.08, 14.9], [-2.08, 2.08, 14.9], [-2.08, 4.16, 16.38], [2.08, 4.16, 16.38], [0.0, 0.0, 17.85], [0.0, 4.16, 17.85], [0.0, 6.24, 19.32], [0.0, 2.08, 19.32], [2.08, 2.08, 20.79], [-2.08, 2.08, 20.79], [-2.08, 4.16, 22.26], [2.08, 4.16, 22.26], [0.0, 0.0, 23.73], [0.0, 4.16, 23.73], [0.01, 6.23, 25.2], [0.01, 2.09, 25.21], [-2.06, 6.24, 26.69], [2.08, 6.18, 26.68], [-2.36, 4.13, 28.14], [2.39, 4.14, 28.23], [0.02, 4.05, 28.74], [-2.59, 4.35, 48.77], [0.02, 6.87, 48.69], [0.46, 2.38, 48.66], [2.17, 3.93, 48.65], [-1.98, 4.27, 46.82], [2.12, 4.39, 46.82], [0.02, 4.29, 46.91], [-0.17, 8.06, 46.69], [-2.0, 2.07, 46.85], [1.68, 2.11, 46.73], [1.89, 4.1, 44.87], [0.27, 2.37, 44.82], [0.19, 6.62, 44.69], [-2.26, 4.14, 44.73], [2.13, 4.33, 42.82], [-2.01, 4.39, 42.82], [-0.05, 8.27, 42.82], [-0.16, 4.18, 42.82], [1.95, 2.08, 42.83], [1.88, 6.33, 42.82], [-2.27, 4.15, 40.91], [0.24, 6.59, 40.92], [0.24, 2.42, 40.75], [1.9, 4.14, 40.77], [-2.04, 4.33, 38.85], [2.15, 4.39, 38.85], [-0.05, 4.11, 38.85], [4.0, 4.18, 38.85], [1.95, 6.24, 38.86], [1.88, 2.17, 38.85], [1.89, 4.15, 36.94], [0.24, 2.42, 36.95], [0.24, 6.59, 36.78], [-2.26, 4.14, 36.8], [2.13, 4.32, 34.9], [-2.0, 4.4, 34.9], [-0.04, 8.29, 34.83], [-0.16, 4.19, 34.93], [1.98, 2.08, 34.92], [1.89, 6.33, 34.89], [-2.13, 4.12, 32.94], [0.26, 6.54, 32.97], [0.01, 2.54, 32.7], [1.79, 4.2, 32.85], [-2.23, 4.48, 30.95], [2.2, 4.41, 31.05], [-0.12, 4.25, 30.84], [4.02, 4.24, 31.17], [2.02, 6.21, 31.0], [1.86, 2.26, 30.95]], "largest_force_eV_per_A": 0.063}, "notes_on_the_results": {"warnings": ["InP's bare levels, and so the dipole, are those of its partly filled plane, and may be far from a real surface's. So may the line-up, where the crystals hardly bond.", "In the slab of Pb₂ZrTiO₆, the elements' potentials have shifted from the bulk's by amounts that differ by 0.28 eV, and their mean places its edges.", "In the joined cell, through much of the slab of Pb₂ZrTiO₆, some distances between neighbours have changed by about 0.4 Å beyond any strain, so it may no longer have the structure that is named.", "The comparison with measurements had no search of the whole zone, and took every spin–orbit shift from r²SCAN, so it doesn't test how the edges of Pb₂ZrTiO₆ are found here."], "why_null": "Values of other_endings that aren't known to be sound are left out."}, "run_times": ["structure search with the learned potential PET-MAD and D3 (82 atoms): 338 s on 16 vCPUs (AMD EPYC).", "r²SCAN+rVV10 potentials and edges of a bulk crystal in our DFT code, 2 runs (2 to 10 atoms): 7 to 13 s each on 16 vCPUs (AMD EPYC, Intel Xeon).", "HSE06 band edges of a bulk crystal in our DFT code, 2 runs (2 to 10 atoms): 19 to 39 s each on 16 vCPUs (Intel Xeon).", "r²SCAN+rVV10 relaxation of a slab in our DFT code, 7 runs (32 to 82 atoms): 41 to 665 s each on 16 vCPUs (AMD EPYC, Intel Xeon).", "r²SCAN+rVV10 single point of a slab in our DFT code, 7 runs (32 to 82 atoms): 17 to 88 s each on 16 vCPUs (AMD EPYC).", "HSE06 band edges of InP, at listed points and over the zone, in our DFT code (2 atoms): 7 s on 16 vCPUs (AMD EPYC).", "HSE06 band edges of Pb₂ZrTiO₆, at listed points and over the zone, in our DFT code (10 atoms): 21 s on 16 vCPUs (AMD EPYC).", "HSE06 band edges of Pb₂ZrTiO₆ over the zone, without and with spin–orbit coupling, each started from r²SCAN, in our DFT code (10 atoms): 351 s on 16 vCPUs (Intel Xeon)."]}